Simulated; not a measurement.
{"material": "R-3m As(0001) on F-43m CuBr(110)", "family": "metals on semiconductors and insulators", "design": {"substrate": "CuBr", "film": "As", "fit": 1}, "method": "One abrupt interface between two stoichiometric slabs in vacuum, at 0 K, with the film strained to the substrate. Indices are on the axes of each space group's standard setting. Each crystal was relaxed beforehand in r²SCAN+rVV10 in VASP. The learned potential PET-MAD ranked its faces and endings, and with D3 chose the arrangement, and but for magnetic metals and some other magnets set the film's thinning and inner displacements and each slab's far face, which DFT holds as they are. r²SCAN+rVV10 in our DFT code (PAW, 480 eV, dipole correction) relaxed up to 6 Å on each side of the interface, and the same atoms of each slab alone, for up to three pairs of endings. The values are those of the pair with the highest work of separation less the cost of its two cuts, which is the potential's less what the bare slabs gain in DFT. Band edges are those of the unstrained bulk crystals in HSE06, plus any spin–orbit shift from r²SCAN in VASP, lined up by the atoms' potentials in each slab's middle, and followed to the interface along any field there.", "check_against_measurements": {"summary": "The barriers were compared with published measurements on 249 pairs, whatever face was measured and with a pair's two barriers related by its measured gap, and were 0.45 eV off for electrons and 0.53 for holes (root mean square), with the largest misses on wide gaps. Their differences between two substrates under one metal beat predicting none, though for electrons only narrowly without the gaps of over 5 eV, but those between two metals on one substrate didn't: they were 0.44 eV off against 0.38, though 70% of those measured at 0.2 eV or more had the right sign. The works were compared with those of 62 pairs, mostly from liquid drops on ceramics or glass and then raised by 28% (the median by which the solid metals' calculated surface energies exceed their liquids' measured surface tensions), and were 0.76 J/m² too high on average, most of all on nitrides, SiC and diamond, and their differences were worse than predicting none (1.04 against 0.54 J/m²). The dipole is unchecked. Where two metals' barriers were calculated to differ by 0.65 eV or more, the measured difference was typically a third of that, so a ranking of metals is the calculation's, and may not hold in real contacts. The 25 electron barriers that were calculated at 0.6 eV or less, with 1.5 eV or more for holes, were 0.5 eV too low on average. About a fifth of the library was added after this comparison: most of its magnets, ordered alloys and semimetals, every crystal of over 24 atoms, and those with Pr, Nd or a noble gas. Eleven electron barriers with those metals, seven of them Cr's, were then 0.77 eV off, or 0.43 without Cr on BN, which was 2.2 eV too low. Three more were stopped unfinished.", "properties": {"electron barrier": {"bar": "missed, with an error in a change of substrate of 0.63 eV, against a bar of 0.40 and 1.31 for predicting no change", "least_change_taken_as_resolved": "0.65 eV"}, "hole barrier": {"bar": "missed, with an error in a change of substrate of 0.80 eV, against a bar of 0.40 and 1.71 for predicting no change", "least_change_taken_as_resolved": "0.8 eV"}}, "failed": {"a barrier's change between two metals on one substrate": "an error of 0.44 eV, against a bar of 0.40 and 0.38 for predicting no change", "work of separation": "an error in a change of 1.04 J/m², against a bar of 0.45 and 0.54 for predicting no change"}}, "known_limit": "Against measurements of liquid metals on crystals with a gap, this method's works of separation did worse than predicting no change. They are those of ideal, clean faces, and can be many times the measured ones, above all on diamond, SiC and nitrides. Our DFT code often warns that a k-mesh, which is shifted off Γ, lacks the crystal's symmetry. For 107 bulk crystals with that warning, the HSE06 gaps were within 0.1 eV of VASP's. Its effect on the slabs is untested.", "warnings": ["Nothing tests how far the two crystals would react in time, or whether this interface could be grown. Other faces, endings or oxygen contents can give very different values."], "caution": "Some of these results are doubtful; see the notes after them.", "substrate": {"formula": "CuBr", "space_group": "F-43m", "lattice_lengths_A": [5.624, 5.624, 5.624], "face": "(110)", "cells_in_the_ending": 1, "outer_planes_before_relaxing": "CuBr, CuBr at 2.0 Å", "on_the_relaxed_bare_face": "each element's outermost atom lies at a depth of 0.0 Å for Br and 1.2 Å for Cu", "hse06_gap_eV": 2.19, "r2scan_rvv10_gap_without_spin_orbit_coupling_eV": 0.88, "spin_orbit_coupling_included": true, "bare_ionisation_energy_eV": 5.88, "bare_electron_affinity_eV": 3.7}, "film": {"formula": "As", "space_group": "R-3m", "lattice_lengths_A": [3.765, 3.765, 10.711], "face": "(0001)", "cells_in_the_ending": 1, "outer_planes_before_relaxing": "As, As at 1.3 Å", "note": "The lattice lengths are the unstrained crystal's, and the bare levels the strained film's.", "bare_work_function_eV": 4.52}, "fit": "11 cells of As(0001) on 6 of CuBr(110), with [41-50] along [1-1-1], in 134.2 Å² and 232 atoms; the film is strained by +2.9% and −3.5% in the plane and +1.1% along its normal", "values": {"electron_barrier_eV": 1.28, "hole_barrier_eV": 0.91, "work_of_separation_J_per_m2": 0.23, "shortest_distance_across_A": 2.29, "interface_dipole_eV": -0.46}, "standard_errors": {"electron_barrier_eV": 0.2, "hole_barrier_eV": 0.2, "interface_dipole_eV": 0.2}, "definitions": {"electron_barrier_eV": "The substrate's conduction edge less the Fermi level.", "hole_barrier_eV": "The Fermi level less the substrate's valence edge.", "work_of_separation_J_per_m2": "The energy to part the interface into two relaxed slabs, with the film still strained.", "shortest_distance_across_A": "The shortest distance between an atom of the substrate and one of the film.", "interface_dipole_eV": "How far joining raises the film's levels against the substrate's, from where a common vacuum level puts them.", "standard_errors": "Rough allowances for tied endings, a field in a slab, charge in r²SCAN's bands or a semimetal's gap on the k-mesh. They aren't statistical, and leave out the method's own error."}, "search": ["the learned potential PET-MAD, with D3's dispersion, relaxed 32 placings, and has a work of separation of 0.26 J/m² for this one", "CuBr ends, before relaxing and in one cell of its face, in CuBr, CuBr at 2.0 Å", "As ends, before relaxing and in one cell of its face, in As, As at 1.3 Å"], "other_endings": [], "bonding": "shortest distance across 2.29 Å (As–Cu, the film's atom first); contacts within 1.17 times their covalent radii and 0.7 Å of both atoms' shortest: As–Cu 5.2 per nm² at 2.29–2.51 Å", "structure": {"cell_A": [[7.953, 5.624, 0.0], [-7.953, 11.247, 0.0], [0.0, 0.0, 50.4]], "symbols": "Cu Br Cu Br Cu Br Cu Br Cu Br Cu Br Cu Br Cu Br Cu Br Cu Br Cu Br Cu Br Cu Br Cu Br Cu Br Cu Br Cu Br Cu Br Cu Br Cu Br Cu Br Cu Br Cu Br Cu Br Cu Br Cu Br Cu Br Cu Br Cu Br Cu Br Cu Br Cu Br Cu Br Cu Br Cu Br Cu Br Cu Br Cu Br Cu Br Cu Br Cu Br Cu Br Cu Br Cu Br Cu Br Cu Br Cu Br Cu Br Cu Br Cu Br Cu Br Cu Br Cu Br Cu Br Cu Br Cu Br Cu Br Cu Br Cu Br Cu Br Cu Br Cu Br Cu Br Cu Br Cu Br Cu Br Cu Br Cu Br Cu Br Cu Br Cu Br Cu Br As As As As As As As As As As As As As As As As As As As As As As As As As As As As As As As As As As As As As As As As As As As As As As As As As As As As As As As As As As As As As As As As As As As As As As As As As As As As As As As As As As As As As As As As", "substrate_atoms": 144, "positions_from_the_learned_potential_A": [[-1.96, 8.93, 7.83], [-3.95, 9.47, 6.57], [3.99, 10.64, 8.61], [-1.97, 6.63, 8.71], [-1.98, 8.31, 10.39], [-3.97, 9.66, 10.81], [-3.98, 5.62, 12.64], [-1.99, 7.03, 12.64], [-1.99, 8.44, 14.63], [-3.98, 9.84, 14.63], [-3.98, 5.62, 16.62], [-1.99, 7.03, 16.62], [-1.99, 8.44, 18.61], [-3.98, 9.84, 18.61], [-3.98, 5.62, 20.6], [-1.99, 7.03, 20.6], [-1.99, 8.44, 22.59], [-3.98, 9.84, 22.59], [3.96, 11.19, 24.66], [-2.02, 7.02, 24.53], [-2.02, 8.69, 26.33], [-4.08, 9.86, 26.64], [-3.96, 7.11, 29.84], [-1.98, 7.31, 28.43], [-1.96, 14.55, 7.83], [4.0, 3.85, 6.57], [-3.96, 10.64, 8.61], [-1.97, 12.25, 8.71], [-1.98, 13.93, 10.39], [3.98, 4.04, 10.81], [-3.98, 11.25, 12.64], [-1.99, 12.65, 12.64], [-1.99, 14.06, 14.63], [3.98, 4.22, 14.63], [-3.98, 11.25, 16.62], [-1.99, 12.65, 16.62], [-1.99, 14.06, 18.61], [3.98, 4.22, 18.61], [-3.98, 11.25, 20.6], [-1.99, 12.65, 20.6], [-1.99, 14.06, 22.59], [3.98, 4.22, 22.59], [-3.94, 11.16, 24.65], [-1.98, 12.61, 24.5], [-1.96, 14.02, 26.5], [3.97, 4.09, 26.58], [-4.07, 12.26, 29.15], [-1.98, 12.24, 28.16], [2.01, 3.3, 7.83], [0.02, 3.85, 6.57], [0.02, 16.27, 8.61], [-5.95, 12.25, 8.71], [1.99, 2.69, 10.39], [0.01, 4.04, 10.81], [0.0, 0.0, 12.64], [1.99, 1.41, 12.64], [1.99, 2.81, 14.63], [0.0, 4.22, 14.63], [0.0, 0.0, 16.62], [1.99, 1.41, 16.62], [1.99, 2.81, 18.61], [0.0, 4.22, 18.61], [0.0, 0.0, 20.6], [1.99, 1.41, 20.6], [1.99, 2.81, 22.59], [0.0, 4.22, 22.59], [0.0, 16.77, 24.69], [-5.97, 12.58, 24.51], [1.8, 2.96, 26.28], [-0.13, 4.27, 26.62], [7.86, 5.7, 28.76], [1.78, 1.57, 28.34], [2.01, 8.93, 7.83], [0.02, 9.47, 6.57], [0.02, 5.02, 8.61], [2.0, 6.63, 8.71], [1.99, 8.31, 10.39], [0.01, 9.66, 10.81], [0.0, 5.62, 12.64], [1.99, 7.03, 12.64], [1.99, 8.44, 14.63], [0.0, 9.84, 14.63], [0.0, 5.62, 16.62], [1.99, 7.03, 16.62], [1.99, 8.44, 18.61], [0.0, 9.84, 18.61], [0.0, 5.62, 20.6], [1.99, 7.03, 20.6], [1.99, 8.44, 22.59], [0.0, 9.84, 22.59], [-0.04, 5.57, 24.64], [1.98, 6.94, 24.47], [2.11, 8.44, 26.39], [0.1, 9.77, 26.55], [0.12, 7.15, 29.43], [2.11, 6.8, 28.21], [-5.94, 8.93, 7.83], [0.02, 15.09, 6.57], [0.02, 10.64, 8.61], [2.0, 12.25, 8.71], [1.99, 13.93, 10.39], [0.01, 15.29, 10.81], [0.0, 11.25, 12.64], [1.99, 12.65, 12.64], [-5.96, 8.44, 14.63], [0.0, 15.46, 14.63], [0.0, 11.25, 16.62], [1.99, 12.65, 16.62], [-5.96, 8.44, 18.61], [0.0, 15.46, 18.61], [0.0, 11.25, 20.6], [1.99, 12.65, 20.6], [-5.96, 8.44, 22.59], [0.0, 15.46, 22.59], [-0.0, 11.17, 24.65], [1.97, 12.63, 24.53], [2.0, 14.0, 26.53], [-0.0, 15.43, 26.73], [-0.04, 12.69, 29.45], [2.04, 12.43, 28.41], [-1.96, 3.3, 7.83], [4.0, 9.47, 6.57], [3.99, 5.02, 8.61], [5.98, 6.63, 8.71], [5.97, 8.31, 10.39], [3.98, 9.66, 10.81], [3.98, 5.62, 12.64], [5.96, 7.03, 12.64], [-1.99, 2.81, 14.63], [3.98, 9.84, 14.63], [3.98, 5.62, 16.62], [5.96, 7.03, 16.62], [-1.99, 2.81, 18.61], [3.98, 9.84, 18.61], [3.98, 5.62, 20.6], [5.96, 7.03, 20.6], [-1.99, 2.81, 22.59], [3.98, 9.84, 22.59], [3.98, 5.57, 24.66], [5.98, 6.96, 24.52], [5.91, 8.46, 26.45], [3.99, 9.86, 26.63], [4.01, 5.34, 28.78], [5.84, 6.91, 28.36], [-1.29, 1.94, 43.83], [4.51, 8.09, 42.53], [2.46, 8.62, 40.14], [-1.13, 1.98, 38.87], [4.65, 8.11, 36.54], [2.51, 8.62, 35.26], [-0.98, 2.02, 32.4], [4.75, 8.33, 31.3], [-2.02, 15.23, 43.83], [3.79, 4.51, 42.53], [1.74, 5.04, 40.14], [-1.85, 15.28, 38.87], [3.92, 4.53, 36.54], [1.76, 5.06, 35.23], [-1.73, 15.4, 32.39], [4.07, 4.65, 31.01], [2.32, 2.96, 43.83], [0.18, 3.48, 42.53], [-1.88, 4.02, 40.14], [2.48, 3.01, 38.87], [0.31, 3.51, 36.54], [-1.84, 4.02, 35.25], [2.62, 3.15, 32.4], [0.44, 3.67, 31.19], [0.87, 12.67, 43.83], [-1.27, 13.2, 42.53], [-3.32, 13.73, 40.14], [1.04, 12.72, 38.87], [-1.14, 13.22, 36.54], [-3.28, 13.77, 35.25], [1.31, 12.75, 32.95], [-0.77, 13.22, 31.56], [-2.74, 11.65, 43.83], [-4.89, 12.18, 42.53], [1.01, 1.46, 40.14], [-2.58, 11.7, 38.87], [-4.75, 12.2, 36.54], [1.07, 1.48, 35.24], [-2.36, 11.75, 32.86], [-4.42, 12.23, 31.43], [-6.36, 10.63, 43.83], [7.41, 5.53, 42.53], [5.35, 6.06, 40.14], [-6.19, 10.67, 38.87], [7.54, 5.56, 36.54], [5.39, 6.08, 35.25], [-6.04, 10.72, 32.56], [7.8, 5.58, 31.1], [3.77, 10.12, 43.83], [1.62, 10.64, 42.53], [-0.43, 11.17, 40.14], [3.93, 10.16, 38.87], [1.75, 10.67, 36.54], [-0.39, 11.19, 35.25], [4.01, 10.11, 32.93], [1.91, 10.69, 31.64], [0.15, 9.1, 43.83], [-1.99, 9.62, 42.53], [-4.05, 10.15, 40.14], [0.31, 9.14, 38.87], [-1.86, 9.65, 36.54], [-4.01, 10.18, 35.25], [0.42, 9.2, 32.99], [-1.66, 9.67, 31.65], [-3.46, 8.07, 43.83], [-5.61, 8.6, 42.53], [0.29, 14.75, 40.14], [-3.3, 8.12, 38.87], [-5.48, 8.62, 36.54], [0.32, 14.79, 35.25], [-3.11, 8.19, 33.06], [-5.09, 8.54, 31.56], [3.04, 6.54, 43.83], [0.9, 7.06, 42.53], [-1.15, 7.6, 40.14], [3.21, 6.58, 38.87], [1.03, 7.09, 36.54], [-1.11, 7.61, 35.26], [3.37, 6.61, 32.46], [1.01, 7.21, 31.57], [-0.57, 5.52, 43.83], [-2.72, 6.04, 42.53], [3.18, 12.2, 40.14], [-0.41, 5.56, 38.87], [-2.58, 6.07, 36.54], [3.23, 12.21, 35.25], [-0.29, 5.49, 32.77], [-2.62, 6.15, 31.67]], "relaxed_positions_A": [[-1.96, 8.93, 7.83], [-3.95, 9.47, 6.57], [3.99, 10.64, 8.61], [-1.97, 6.63, 8.71], [-1.98, 8.31, 10.39], [-3.97, 9.66, 10.81], [-3.98, 5.62, 12.64], [-1.99, 7.03, 12.64], [-1.99, 8.44, 14.63], [-3.98, 9.84, 14.63], [-3.98, 5.62, 16.62], [-1.99, 7.03, 16.62], [-1.99, 8.44, 18.61], [-3.98, 9.84, 18.61], [-3.98, 5.62, 20.6], [-1.99, 7.03, 20.6], [-1.99, 8.44, 22.59], [-3.98, 9.84, 22.59], [3.95, 11.18, 24.67], [-2.02, 7.01, 24.53], [-2.02, 8.63, 26.37], [-4.07, 9.85, 26.64], [-4.01, 7.05, 29.86], [-1.99, 7.27, 28.45], [-1.96, 14.55, 7.83], [4.0, 3.85, 6.57], [-3.96, 10.64, 8.61], [-1.97, 12.25, 8.71], [-1.98, 13.93, 10.39], [3.98, 4.04, 10.81], [-3.98, 11.25, 12.64], [-1.99, 12.65, 12.64], [-1.99, 14.06, 14.63], [3.98, 4.22, 14.63], [-3.98, 11.25, 16.62], [-1.99, 12.65, 16.62], [-1.99, 14.06, 18.61], [3.98, 4.22, 18.61], [-3.98, 11.25, 20.6], [-1.99, 12.65, 20.6], [-1.99, 14.06, 22.59], [3.98, 4.22, 22.59], [-3.96, 11.17, 24.66], [-1.98, 12.6, 24.5], [-1.96, 14.05, 26.47], [3.96, 4.11, 26.61], [-4.11, 12.26, 29.2], [-2.03, 12.27, 28.15], [2.01, 3.3, 7.83], [0.02, 3.85, 6.57], [0.02, 16.27, 8.61], [-5.95, 12.25, 8.71], [1.99, 2.69, 10.39], [0.01, 4.04, 10.81], [0.0, 0.0, 12.64], [1.99, 1.41, 12.64], [1.99, 2.81, 14.63], [0.0, 4.22, 14.63], [0.0, 0.0, 16.62], [1.99, 1.41, 16.62], [1.99, 2.81, 18.61], [0.0, 4.22, 18.61], [0.0, 0.0, 20.6], [1.99, 1.41, 20.6], [1.99, 2.81, 22.59], [0.0, 4.22, 22.59], [-0.01, 16.76, 24.71], [-5.98, 12.58, 24.51], [1.81, 2.94, 26.3], [-0.12, 4.28, 26.63], [7.85, 5.68, 28.84], [1.74, 1.6, 28.38], [2.01, 8.93, 7.83], [0.02, 9.47, 6.57], [0.02, 5.02, 8.61], [2.0, 6.63, 8.71], [1.99, 8.31, 10.39], [0.01, 9.66, 10.81], [0.0, 5.62, 12.64], [1.99, 7.03, 12.64], [1.99, 8.44, 14.63], [0.0, 9.84, 14.63], [0.0, 5.62, 16.62], [1.99, 7.03, 16.62], [1.99, 8.44, 18.61], [0.0, 9.84, 18.61], [0.0, 5.62, 20.6], [1.99, 7.03, 20.6], [1.99, 8.44, 22.59], [0.0, 9.84, 22.59], [-0.04, 5.58, 24.65], [1.99, 6.95, 24.48], [2.08, 8.48, 26.39], [0.07, 9.78, 26.58], [0.13, 7.13, 29.45], [2.12, 6.82, 28.2], [-5.94, 8.93, 7.83], [0.02, 15.09, 6.57], [0.02, 10.64, 8.61], [2.0, 12.25, 8.71], [1.99, 13.93, 10.39], [0.01, 15.29, 10.81], [0.0, 11.25, 12.64], [1.99, 12.65, 12.64], [-5.96, 8.44, 14.63], [0.0, 15.46, 14.63], [0.0, 11.25, 16.62], [1.99, 12.65, 16.62], [-5.96, 8.44, 18.61], [0.0, 15.46, 18.61], [0.0, 11.25, 20.6], [1.99, 12.65, 20.6], [-5.96, 8.44, 22.59], [0.0, 15.46, 22.59], [-0.0, 11.17, 24.66], [1.97, 12.63, 24.53], [2.0, 14.0, 26.54], [-0.0, 15.44, 26.76], [-0.11, 12.75, 29.45], [1.97, 12.45, 28.41], [-1.96, 3.3, 7.83], [4.0, 9.47, 6.57], [3.99, 5.02, 8.61], [5.98, 6.63, 8.71], [5.97, 8.31, 10.39], [3.98, 9.66, 10.81], [3.98, 5.62, 12.64], [5.96, 7.03, 12.64], [-1.99, 2.81, 14.63], [3.98, 9.84, 14.63], [3.98, 5.62, 16.62], [5.96, 7.03, 16.62], [-1.99, 2.81, 18.61], [3.98, 9.84, 18.61], [3.98, 5.62, 20.6], [5.96, 7.03, 20.6], [-1.99, 2.81, 22.59], [3.98, 9.84, 22.59], [3.98, 5.56, 24.67], [5.97, 6.96, 24.53], [5.92, 8.46, 26.47], [3.99, 9.88, 26.65], [4.0, 5.36, 28.84], [5.84, 6.92, 28.38], [-1.29, 1.94, 43.71], [4.52, 8.09, 42.42], [2.47, 8.62, 40.02], [-1.13, 1.98, 38.75], [4.65, 8.11, 36.42], [2.5, 8.64, 35.15], [-0.97, 2.0, 32.44], [4.78, 8.31, 31.31], [-2.01, 15.23, 43.71], [3.8, 4.51, 42.42], [1.74, 5.04, 40.02], [-1.85, 15.28, 38.75], [3.93, 4.53, 36.42], [1.74, 5.07, 35.11], [-1.71, 15.37, 32.46], [4.09, 4.65, 31.05], [2.33, 2.96, 43.71], [0.18, 3.49, 42.42], [-1.87, 4.02, 40.02], [2.49, 3.01, 38.75], [0.31, 3.51, 36.42], [-1.84, 4.04, 35.15], [2.64, 3.12, 32.45], [0.47, 3.64, 31.22], [0.88, 12.67, 43.71], [-1.27, 13.2, 42.42], [-3.32, 13.73, 40.02], [1.04, 12.72, 38.75], [-1.13, 13.22, 36.42], [-3.27, 13.77, 35.15], [1.35, 12.74, 32.92], [-0.76, 13.23, 31.59], [-2.74, 11.65, 43.71], [-4.88, 12.18, 42.42], [1.02, 1.46, 40.02], [-2.57, 11.7, 38.75], [-4.75, 12.2, 36.42], [1.07, 1.48, 35.13], [-2.32, 11.73, 32.85], [-4.43, 12.22, 31.47], [-6.35, 10.63, 43.71], [7.41, 5.53, 42.42], [5.36, 6.06, 40.02], [-6.19, 10.67, 38.75], [7.54, 5.56, 36.42], [5.39, 6.08, 35.13], [-6.03, 10.72, 32.62], [7.81, 5.57, 31.17], [3.77, 10.12, 43.71], [1.63, 10.64, 42.42], [-0.43, 11.18, 40.02], [3.93, 10.16, 38.75], [1.76, 10.67, 36.42], [-0.38, 11.2, 35.14], [4.05, 10.13, 32.92], [1.96, 10.7, 31.62], [0.16, 9.1, 43.71], [-1.99, 9.62, 42.42], [-4.04, 10.15, 40.02], [0.32, 9.14, 38.75], [-1.86, 9.65, 36.42], [-4.0, 10.18, 35.14], [0.44, 9.2, 32.93], [-1.64, 9.69, 31.58], [-3.46, 8.07, 43.71], [-5.6, 8.6, 42.42], [0.3, 14.75, 40.02], [-3.3, 8.12, 38.75], [-5.47, 8.62, 36.42], [0.33, 14.79, 35.14], [-3.09, 8.19, 32.98], [-5.1, 8.55, 31.54], [3.05, 6.54, 43.71], [0.9, 7.06, 42.42], [-1.15, 7.6, 40.02], [3.21, 6.58, 38.75], [1.04, 7.09, 36.42], [-1.1, 7.62, 35.16], [3.4, 6.6, 32.49], [1.05, 7.19, 31.58], [-0.57, 5.52, 43.71], [-2.71, 6.04, 42.42], [3.19, 12.2, 40.02], [-0.4, 5.56, 38.75], [-2.58, 6.07, 36.42], [3.24, 12.22, 35.15], [-0.23, 5.46, 32.79], [-2.57, 6.16, 31.65]], "largest_force_eV_per_A": 0.025}, "notes_on_the_results": {"warnings": ["The Fermi level has reached r²SCAN's own valence band, whose carriers hold it back, so the barriers are less sure. The edges are read just behind the relaxed atoms.", "As has few states at its Fermi level, which its faces, strain or doping can therefore move, and it's calculated without spin–orbit coupling.", "The joined cell has rearranged, moving an atom of Cu in CuBr by 1.9 Å, and another search could end elsewhere.", "Alone, the slab of CuBr has rearranged, moving an atom of Cu by 1.2 Å. Its bare levels are that slab's, and the work is measured against it."]}, "run_times": ["structure search with the learned potential PET-MAD and D3 (232 atoms): 682 s on 16 vCPUs (AMD EPYC).", "r²SCAN+rVV10 potentials and edges of a bulk crystal in our DFT code (2 atoms): 6 s on 16 vCPUs (AMD EPYC).", "HSE06 band edges of a bulk crystal in our DFT code (2 atoms): 6 s on 16 vCPUs (AMD EPYC).", "r²SCAN+rVV10 relaxation of a slab in our DFT code, 3 runs (88 to 232 atoms): 75 to 1,885 s each on 16 vCPUs (Intel Xeon).", "r²SCAN+rVV10 single point of a slab in our DFT code, 2 runs (144 to 232 atoms): 308 to 510 s each on 60 vCPUs (AMD EPYC, Intel Xeon).", "r²SCAN+rVV10 single point of a slab in our DFT code (88 atoms): 211 s on 16 vCPUs (Intel Xeon)."]}